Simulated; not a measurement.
{"material": "Pm-3m YAg(111) on P-3m1 SbTe(0001)", "family": "metals on semiconductors and insulators", "design": {"substrate": "SbTe", "film": "YAg", "fit": 1}, "method": "Our DFT code. r²SCAN+rVV10 with PAW at 480 eV and a dipole correction, on two stoichiometric slabs that meet at one interface, in vacuum. A metal's slab is about 12 Å thick, and another's about 18 to 22 Å, or less in the densest crystals. The learned potential PET-MAD, with D3, thins the strained film, relaxes each slab's far face, and searches the placings of a few stored endings. It moves a magnetic metal, and some other magnets, only as a whole, and those thin as a usual metal does. For up to three pairs of endings, DFT then relaxes up to 6 Å on each side of the interface, with the rest of the film rigid, and the same atoms of each slab alone. The values are those of the pair with the highest work of separation less the cost of its two cuts, which is the potential's less what the bare slabs gain in DFT. Band edges are the unstrained bulk crystals' in HSE06, plus spin–orbit shifts from r²SCAN in VASP where an element is as heavy as Cu (in a magnet, only with Se, Br, Te or I). They are lined up by the atoms' potentials in each slab's middle, and followed to the interface along any field there. Where a metal's carriers enter r²SCAN's own bands, they are read just behind the relaxed atoms. The crystals were relaxed once beforehand in VASP's r²SCAN+rVV10, and PET-MAD ranked their faces.", "check_against_measurements": {"summary": "The barriers were compared with published measurements on 249 pairs, whatever face was measured and with a pair's two barriers related by its measured gap, and were 0.45 eV off for electrons and 0.53 for holes (root mean square), with the largest misses on wide gaps. Their differences between two substrates under one metal beat predicting none, though for electrons only narrowly without the gaps of over 5 eV, but those between two metals on one substrate didn't: they were 0.44 eV off against 0.38, though 70% of those measured at 0.2 eV or more had the right sign. The works were compared with those of 62 pairs, mostly from liquid drops on ceramics or glass and then raised by 28% (the median by which the solid metals' calculated surface energies exceed their liquids' measured surface tensions), and were 0.76 J/m² too high on average, most of all on nitrides, SiC and diamond, and their differences were worse than predicting none (1.04 against 0.54 J/m²). The dipole is unchecked. Where two metals' barriers were calculated to differ by 0.65 eV or more, the measured difference was typically a third of that, so a ranking of metals is the calculation's, and may not hold in real contacts. The 25 electron barriers that were calculated at 0.6 eV or less, with 1.5 eV or more for holes, were 0.5 eV too low on average. About a fifth of the library was added after this comparison: most of its magnets, ordered alloys and semimetals, every crystal of over 24 atoms, and those with Pr, Nd or a noble gas. Eleven electron barriers with those metals, seven of them Cr's, were then 0.77 eV off, or 0.43 without Cr on BN, which was 2.2 eV too low. Three more were stopped unfinished.", "properties": {"electron barrier": {"bar": "missed, with an error in a change of substrate of 0.63 eV, against a bar of 0.40 and 1.31 for predicting no change", "least_change_taken_as_resolved": "0.65 eV"}, "hole barrier": {"bar": "missed, with an error in a change of substrate of 0.80 eV, against a bar of 0.40 and 1.71 for predicting no change", "least_change_taken_as_resolved": "0.8 eV"}}, "failed": {"a barrier's change between two metals on one substrate": "an error of 0.44 eV, against a bar of 0.40 and 0.38 for predicting no change", "work of separation": "an error in a change of 1.04 J/m², against a bar of 0.45 and 0.54 for predicting no change"}}, "known_limit": "Against measurements of liquid metals on crystals with a gap, this method's works of separation did worse than predicting no change. They are those of ideal, clean faces, and can be many times the measured ones, above all on diamond, SiC and nitrides.", "no_result": "The band edges of bulk SbTe couldn't be calculated, so no DFT was run on the interface. The electrons did not reach self-consistency.", "run_times": ["r²SCAN+rVV10 potentials and edges of a bulk crystal in our DFT code (12 atoms): 6 s on 16 vCPUs (AMD EPYC).", "HSE06 band edges of a bulk crystal in our DFT code (12 atoms): 38 s on 16 vCPUs (AMD EPYC).", "a step, with no result: 763 s on 16 vCPUs (AMD EPYC).", "structure search with the learned potential PET-MAD and D3 (84 atoms): 157 s on 16 vCPUs (AMD EPYC)."]}